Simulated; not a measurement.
{"subject": "Segregation of Zn to the (21-31) twin boundary of Ru (hcp)", "series": ["Guests at the (21-31) twin boundary of Ru (hcp), in which the guest changes", "Zn at the grain boundaries of Ru (hcp), in which the boundary changes", "Zn at the (21-31) twin boundary of hcp metals, in which the host changes"], "method": "Plane-wave PAW r²SCAN, at a cutoff of 450 eV, with no spin–orbit coupling, zero-point energy or entropy. The periodic cell has 168 sites and one guest for every 0.93 nm² of the boundary, 8.9 Å from its images. Its size is fixed, and its second boundary, whose atoms are held, is 12.4 Å away. The learned potential PET-MAD proposed forms at the boundary from 31 starts. r²SCAN relaxed 7 of those forms, mostly the likeliest to be lowest. The perfect crystal, in a cell of 96 sites, was searched likewise. The starts had the guest both on sites and in holes, and an atom that it replaces goes to the perfect crystal. A guest beside a vacancy wasn't tried, and a large one may lie lower there. Relaxations ran to 0.015 eV/Å, looser than the program's default, on 4 k-points with a Gaussian smearing of 0.25 eV. Each energy is a single point on 25 k-points, at a smearing of 0.15 eV, with a search for lower electronic states, extrapolated to no smearing. In those the program solves a few k-points and interpolates to the rest, which isn't its default, and the search's trials take a coarser mesh. The other cells' meshes are about as dense. The other methods are such single points on r²SCAN's lowest structures, scaled to their own volume of Ru: PBEsol (360 eV, lengths × 0.9954) and RPBE (360 eV, lengths × 1.0116). Neighbours are an element's atoms up to 1.25 times as far as its nearest. A segregation energy is a form's energy less that of the guest's lowest form in the perfect crystal, so a negative one means that the boundary binds it. Whether the guest would dissolve or precipitate isn't tested.", "known_errors": "In our tests on 14 cases in metals, twice the area moved the lowest segregation energy by 0.04 eV on average (6% of the mean size, and at most 0.20 eV), and the change in the work of separation by 0.05 eV on average (5% of the mean size, and at most 0.39 eV). Harder searches on other potentials found a form over 0.05 eV lower, in the bulk or at the boundary, in none of 40 random cases, and on the faces in 1 of 40.", "lab_check": "This sort missed its lab check, of segregation energies in metals. Differences between guests' enthalpies in one metal were off by 0.43 eV, or 139% of their measured size. The median of three of our higher-energy boundaries stood for a polycrystal. Ours is the lowest site's energy at 0 K, while a measurement is made hot, and averages over many sites.", "clean_boundary": {"method": "r²SCAN", "crystal": "hcp", "disorientation_deg": 31.92, "energy_J_m2": 1.965, "excess_volume_A": 0.3, "work_of_separation_J_m2": 5.08, "roomiest_hole_radius_A": 2.09, "roomiest_hole_radius_in_the_bulk_A": 1.89, "repeat_in_coincidence_cells": 1, "found_by": "A search of 1,665 trials on interatomic potentials, ranked by the learned PET-MAD, varied the grains' slide, the boundary's number of atoms and its repeat, at the crystal's composition. r²SCAN relaxed the lowest candidates, and this is the lowest of those that ended soundly, or the simplest that ties with it."}, "in_the_perfect_crystal": [{"form": "in place of Ru", "r²SCAN": {"site_without_the_guest": {"neighbours": "12 Ru at a mean 2.67 Å", "Voronoi_volume_A3": 13.5}, "guest_to_neighbours_A": {"Ru": [2.67, 2.67, 2.67, 2.67, 2.67, 2.67, 2.72, 2.72, 2.72, 2.72, 2.72, 2.72]}, "guest_Voronoi_volume_A3": 13.8, "largest_move_of_the_host_A": 0.03, "guest_Bader_charge_e": 0.32}}], "at_the_boundary": [{"form": "in place of Ru, 0.2 Å from the plane", "such_places_per_nm2": 3.21, "r²SCAN": {"site_without_the_guest": {"neighbours": "12 Ru at a mean 2.76 Å", "Voronoi_volume_A3": 14.9}, "guest_to_neighbours_A": {"Ru": [2.6, 2.61, 2.62, 2.75, 2.79, 2.8, 2.82, 2.82, 2.83, 2.85, 2.91, 2.92]}, "guest_Voronoi_volume_A3": 15.2, "largest_move_of_the_host_A": 0.06, "guest_Bader_charge_e": 0.29}}, {"form": "in place of Ru, 1.3 Å from the plane", "such_places_per_nm2": 3.21, "r²SCAN": {"site_without_the_guest": {"neighbours": "10 Ru at a mean 2.61 Å", "Voronoi_volume_A3": 13.8}, "guest_to_neighbours_A": {"Ru": [2.41, 2.53, 2.58, 2.59, 2.61, 2.61, 2.63, 2.65, 2.68, 2.86]}, "guest_Voronoi_volume_A3": 13.8, "largest_move_of_the_host_A": 0.1, "guest_Bader_charge_e": 0.25}}, {"form": "in place of Ru, 0.6 Å from the plane", "such_places_per_nm2": 3.21, "r²SCAN": {"site_without_the_guest": {"neighbours": "10 Ru at a mean 2.65 Å", "Voronoi_volume_A3": 14.7}, "guest_to_neighbours_A": {"Ru": [2.49, 2.59, 2.64, 2.65, 2.65, 2.65, 2.67, 2.7, 2.77, 2.85]}, "guest_Voronoi_volume_A3": 14.9, "largest_move_of_the_host_A": 0.05, "guest_Bader_charge_e": 0.28}}, {"form": "in place of Ru, 2.2 Å from the plane", "such_places_per_nm2": 3.21, "r²SCAN": {"site_without_the_guest": {"neighbours": "12 Ru at a mean 2.71 Å", "Voronoi_volume_A3": 14.2}, "guest_to_neighbours_A": {"Ru": [2.6, 2.61, 2.65, 2.66, 2.7, 2.73, 2.74, 2.76, 2.78, 2.79, 2.82, 2.99]}, "guest_Voronoi_volume_A3": 14.5, "largest_move_of_the_host_A": 0.1, "guest_Bader_charge_e": 0.34}}, {"form": "in place of Ru, 0.6 Å from the plane (the roomiest site)", "such_places_per_nm2": 3.21, "r²SCAN": {"site_without_the_guest": {"neighbours": "10 Ru at a mean 2.72 Å", "Voronoi_volume_A3": 15.6}, "guest_to_neighbours_A": {"Ru": [2.56, 2.56, 2.63, 2.68, 2.71, 2.77, 2.77, 2.8, 2.88, 3.0]}, "guest_Voronoi_volume_A3": 15.9, "largest_move_of_the_host_A": 0.16, "guest_Bader_charge_e": 0.31}}, {"form": "in place of Ru, 3.5 Å from the plane", "such_places_per_nm2": 3.21, "r²SCAN": {"site_without_the_guest": {"neighbours": "12 Ru at a mean 2.66 Å", "Voronoi_volume_A3": 13.3}, "guest_to_neighbours_A": {"Ru": [2.61, 2.61, 2.63, 2.64, 2.64, 2.66, 2.67, 2.68, 2.68, 2.68, 2.79, 2.87]}, "guest_Voronoi_volume_A3": 13.6, "largest_move_of_the_host_A": 0.09, "guest_Bader_charge_e": 0.32}}, {"form": "in place of Ru, 3.1 Å from the plane (the tightest site)", "such_places_per_nm2": 3.21, "r²SCAN": {"site_without_the_guest": {"neighbours": "12 Ru at a mean 2.65 Å", "Voronoi_volume_A3": 13.2}, "guest_to_neighbours_A": {"Ru": [2.6, 2.61, 2.63, 2.63, 2.63, 2.67, 2.67, 2.69, 2.71, 2.72, 2.72, 2.74]}, "guest_Voronoi_volume_A3": 13.4, "largest_move_of_the_host_A": 0.05, "guest_Bader_charge_e": 0.31}}], "cohesion": {"method": "The cell is parted at the weakest cut that was found for the clean boundary (others may be as weak) by 13 Å of vacuum, with a dipole correction, and relaxed. The change in the work of separation is the guest's energy on the faces less that in its lowest form at the boundary (Rice and Wang's measure), so a positive one strengthens it and a negative one embrittles it. This is ideal brittle parting, with no plasticity, and it matters only as far as the guest gathers there. r²SCAN relaxed 3 of the potential's forms on the faces.", "lab_check": "This sort passed its lab check, of the sign of a guest's effect on cohesion in metals. Most of those measurements are loose, and the size of the change is unchecked.", "doubts": ["Some of these results are doubtful; see the notes after them."], "with_the_guest_in_its_lowest_form_on_or_just_under_either_face": {"form": "in place of Ru, in the outermost plane of a face", "r²SCAN": {"site_without_the_guest": {"neighbours": "6 Ru at a mean 2.60 Å"}, "guest_to_neighbours_A": {"Ru": [2.64, 2.64, 2.64, 2.65, 2.68, 2.7]}, "largest_move_of_the_host_A": 0.07, "guest_Bader_charge_e": 0.22, "change_in_work_function_eV": 0.05, "segregation_energy_eV": -1.89}, "change_in_work_of_separation_eV_per_guest": {"r²SCAN": -1.26, "PBEsol": -1.42, "RPBE": -1.24}, "at_this_coverage": {"r²SCAN": {"J_m2": -0.22, "percent_of_the_clean_work": -4.3}}, "agreement": "The methods agree on the sign. In r²SCAN, PBEsol and RPBE it lowers the work of separation of the boundary. They span 0.18 eV, or 13% of the largest."}, "with_the_guest_left_where_that_cut_finds_it": "the same form", "notes_on_the_results": {"doubts": ["In r²SCAN, on the faces, the cell without the guest is magnetic, which may be an artefact."]}}, "structure": {"about": "The lowest form at the boundary, relaxed in r²SCAN, in Å, from the guest outwards. The boundary is normal to z.", "cell": [[8.669, 6.17, 0.0], [-6.474, 6.17, 0.0], [0.0, 0.0, 24.867]], "atoms": "Zn 0.00 0.00 0.00; Ru -1.69 1.60 -1.16; Ru 0.89 -1.58 1.88; Ru 2.42 0.57 0.81; Ru 0.87 1.83 -1.86; Ru -1.72 -1.89 1.13; Ru -1.28 -2.22 -1.12; Ru 1.91 -0.57 -1.99; Ru -2.63 0.65 0.77; Ru -0.63 -0.27 -2.75; Ru 1.21 -2.55 -0.39; Ru -0.96 0.08 2.74; Ru 0.51 2.20 1.84; Ru -0.27 3.64 -0.36; Ru -3.14 -0.57 -1.98; Ru 1.56 0.36 3.47; Ru 3.39 1.59 -1.20; Ru 0.51 -2.65 -2.95; Ru 3.35 -1.88 1.13; Ru -2.05 2.47 2.64; Ru 3.76 -2.22 -1.15; Ru -0.62 -3.70 2.61; Ru -2.38 1.40 -3.76; Ru -3.90 -2.54 -0.36; Ru -0.91 3.51 -2.95; Ru 3.00 2.47 2.61; Ru 0.13 -1.75 4.36; Ru 2.33 3.94 -1.13; Ru -0.22 -4.57 -1.20; Ru 0.16 1.68 -4.46; Ru -2.03 -2.37 -3.63; Ru 1.22 -0.71 -4.60; Ru 2.68 1.39 -3.76; Ru -2.40 -2.04 3.70; Ru -4.19 -1.58 1.90; Ru 1.91 4.33 1.12; Ru -0.20 2.02 4.49; Ru 4.10 0.09 2.73; Ru -3.49 0.35 3.49; Ru -4.20 1.82 -1.89; Ru 2.65 -2.04 3.69; Ru -5.00 0.00 -0.01; Ru -0.56 4.59 1.90; Ru 5.07 0.00 -0.01; Ru 4.43 -0.27 -2.70; Ru 3.02 -2.36 -3.64; Ru -4.52 2.16 1.81; Ru -3.11 -3.99 1.81; Ru -2.76 -4.33 -1.86; Ru 1.58 3.79 -3.62; Ru -1.30 -0.42 -5.33; Ru -1.66 -0.09 5.34; Ru 1.22 4.12 3.68; Ru -1.23 -5.55 0.78; Ru 0.47 5.61 -1.97; Ru -4.53 -2.66 -2.94; Ru -3.83 -0.71 -4.59; Ru 0.86 0.20 6.07; Ru -0.94 -4.78 -3.75; Ru 2.32 2.31 5.21; Ru -0.22 -2.84 -5.49; Ru 1.22 -4.15 4.47; Ru -5.67 -0.28 -2.70; Ru -2.73 2.31 5.21; Ru 3.38 -0.09 5.35; Ru -1.30 4.43 4.37; Ru 3.74 -0.42 -5.35; Ru -6.00 0.09 2.72; Ru -1.30 -3.86 5.21; Ru -1.65 3.33 -5.49; Ru 1.94 1.22 -6.37; Ru -4.92 -1.75 4.37; Ru -4.89 1.68 -4.47; Ru 4.84 2.02 4.47; Ru 1.94 -2.22 6.24; Ru 5.21 1.68 -4.46; Ru 2.29 -2.53 -6.21; Ru -3.10 1.22 -6.37; Ru -0.59 -1.90 6.94; Ru -2.75 -2.53 -6.20; Ru 0.87 3.64 -6.21; Ru 3.40 3.33 -5.49; Ru -0.58 1.51 -7.09; Ru 0.48 -0.89 -7.23; Ru -3.11 -2.22 6.23; Ru -4.19 0.20 6.07; Ru -0.94 1.85 7.10; Ru 0.51 3.96 6.23; Ru 6.62 0.36 3.48; Ru 6.27 -0.71 -4.59; Ru -1.68 -4.95 -6.37; Ru -2.04 -0.60 -7.97; Ru 1.58 2.13 7.84; Ru -6.36 -0.42 -5.34; Ru 0.49 -4.32 7.09; Ru -2.41 -0.26 7.97; Ru 2.64 -0.26 7.97; Ru 4.11 1.85 7.09; Ru 4.45 -1.91 6.95; Ru 5.91 0.20 6.07; Ru 4.47 1.51 -7.09; Ru 0.85 -4.66 -7.09; Ru 3.01 -0.60 -7.97; Ru -6.71 -0.09 5.35; Ru -4.56 -0.89 -7.23; Ru -0.95 -3.00 -8.07; Ru 0.12 0.03 8.69; Ru 3.03 4.27 6.95; Ru -3.46 2.13 7.85; Ru -2.37 3.17 -8.07; Ru -2.04 -4.04 7.84; Ru 2.68 3.17 -8.07; Ru 1.24 1.07 -8.97; Ru 5.54 -0.88 -7.23; Ru 1.21 -2.38 8.81; Ru 1.58 -2.71 -8.75; Ru 0.16 3.46 -8.75; Ru -0.22 3.79 8.81; Ru -3.47 -2.71 -8.75; Ru -3.81 1.07 -8.97; Ru -1.34 -2.09 9.49; Ru 1.58 5.57 -7.97; Ru -0.19 -1.05 -9.82; Ru -1.29 1.33 -9.71; Ru -3.84 -2.38 8.81; Ru -4.93 0.03 8.69; Ru 1.21 5.91 7.97; Ru -1.63 1.70 9.74; Ru 5.17 0.03 8.69; Ru 3.71 -2.09 9.49; Ru 3.42 1.70 9.74; Ru 3.76 1.33 -9.71; Ru 2.28 4.08 9.49; Ru 0.90 1.99 10.47; Ru -0.20 -4.47 9.74; Ru 1.94 -0.40 10.57; Ru 0.14 -4.84 -9.71; Ru 2.29 -0.75 -10.63; Ru 6.29 1.07 -8.96; Ru 4.86 -1.05 -9.82; Ru -2.76 -0.74 -10.63; Ru -3.11 -0.40 10.57; Ru -1.67 -3.16 -10.54; Ru 1.95 3.01 -10.54; Ru -5.24 -1.05 -9.82; Ru -0.60 -0.17 11.24; Ru -3.10 3.01 -10.54; Ru -4.15 1.99 10.47; Ru 0.47 -2.50 11.30; Ru -2.72 -4.18 10.47; Ru 0.41 0.81 -11.66; Ru 0.91 -2.90 -11.31; Ru -0.52 3.27 -11.31; Ru -0.96 3.66 11.30; Ru 0.87 5.42 -10.63; Ru 4.44 -0.17 11.24; Ru -4.14 -2.90 -11.31; Ru -1.99 -2.21 12.07; Ru -4.58 -2.51 11.30; Ru -4.64 0.81 -11.66; Ru -5.65 -0.17 11.24; Ru 3.06 -2.21 12.07; Ru 6.99 -0.40 10.57; Ru -2.28 1.43 12.42; Ru 1.63 3.96 12.07; Ru 2.77 1.43 12.42; Ru 5.46 0.81 -11.66; Ru -0.85 -4.74 12.42"}, "run_times": ["relaxations with the learned potential PET-MAD, which propose the guest's sites, 3 runs (96 to 168 atoms): 134 to 285 s each on 16 vCPUs (AMD EPYC).", "r²SCAN relaxation, 3 runs (96 to 97 atoms): 79 to 293 s each on 8 vCPUs (AMD EPYC).", "r²SCAN single point, with a search for lower electronic states, in the DFT code, 2 runs (96 atoms): 659 to 870 s each on 8 vCPUs (AMD EPYC).", "PBEsol stresses of the perfect crystal, for its lattice, in the DFT code (2 atoms): 13 s on 16 vCPUs (AMD EPYC).", "PBEsol single point, with a search for lower electronic states, in the DFT code, 2 runs (96 atoms): 295 to 427 s each on 8 vCPUs (AMD EPYC).", "RPBE stresses of the perfect crystal, for its lattice, in the DFT code (2 atoms): 13 s on 16 vCPUs (AMD EPYC).", "RPBE single point, with a search for lower electronic states, in the DFT code, 2 runs (96 atoms): 255 to 439 s each on 8 vCPUs (AMD EPYC).", "r²SCAN relaxation, 9 runs (168 atoms): 237 to 1,050 s each on 16 vCPUs (AMD EPYC, AMD EPYC 9755, Intel Xeon).", "r²SCAN single point, with a search for lower electronic states, in the DFT code, 8 runs (168 atoms): 1,226 to 2,526 s each on 16 vCPUs (AMD EPYC, AMD EPYC 9755, Intel Xeon).", "PBEsol single point, with a search for lower electronic states, in the DFT code, 2 runs (168 atoms): 880 to 1,612 s each on 16 vCPUs (AMD EPYC, Intel Xeon).", "RPBE single point, with a search for lower electronic states, in the DFT code, 2 runs (168 atoms): 658 to 891 s each on 16 vCPUs (AMD EPYC, Intel Xeon).", "r²SCAN relaxation, 2 runs (168 atoms): 35 to 38 s each on one H200.", "r²SCAN relaxation, in which at least one calculation stopped for want of memory, 3 runs: 436 to 2,142 s each on 16 vCPUs (AMD EPYC).", "r²SCAN relaxation, 3 runs (168 to 169 atoms): 762 to 1,455 s each on 32 vCPUs (AMD EPYC, Intel Xeon).", "r²SCAN relaxation, 3 runs (168 atoms): 37 to 54 s each on one H100.", "r²SCAN single point, with a search for lower electronic states, in the DFT code, 2 runs (168 atoms): 192 to 239 s each on one H200.", "r²SCAN single point, with a search for lower electronic states, in the DFT code, 4 runs (168 atoms): 231 to 338 s each on one H100.", "PBEsol single point, with a search for lower electronic states, in the DFT code (168 atoms): 47 s on one H100.", "PBEsol single point, with a search for lower electronic states, in the DFT code (168 atoms): 38 s on one H200.", "RPBE single point, with a search for lower electronic states, in the DFT code (168 atoms): 57 s on one H100.", "RPBE single point, with a search for lower electronic states, in the DFT code (168 atoms): 48 s on one H200."]}